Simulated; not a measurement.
{"property": "migration barrier, by several methods", "host": "GaAs", "host_structure": "zinc-blende", "defect": "interstitial Mn", "charge": 2, "unpaired_electrons": 5, "definition": "The highest point of the lowest path that was found on which the guest can travel without end in at least one direction, counted from the defect's lowest form (a form is a relaxed local minimum), at a fixed charge and spin. As for diffusion in equilibrium, the path needn't pass through that form, though a guest that starts there has to get out of it first. The guest may take a host atom's site while that atom stays beside it (within 3.3 Å for the lowest form, unless the path has a lower one, and about 4.7 Å on the way, or 0.3 Å more in the larger cell). It leaves out the energy to form the defect, and any trapping at others. That path is r²SCAN's, for travel in all three dimensions. A rough first look in r²SCAN tried the charges +2, +1 and 0. This one was taken as the lowest of those over part of the gap. It needn't be the stable one at a given Fermi level.", "in_every_method": "The structures are r²SCAN's, in fixed supercells on the host's r²SCAN lattice, and the other methods' values are at those. A method shares the doubts of those that it builds on. There is no zero-point, thermal or spin–orbit term, and the two functionals have no added dispersion term. The number of unpaired electrons is held. A charged cell has a uniform background, and no correction, which would nearly cancel in a barrier.", "check_against_measurements": "The measured barriers were of guests and vacancies, mostly in silicon, all under 2.1 eV, and none of a halogen. RPA+ and CCSD(T) came no nearer than r²SCAN. The search can miss a lower form or path, which no later method would mend, and a measured barrier can include trapping or be along a harder direction.", "methods": [{"method": "r²SCAN", "program": "dft", "how": "Plane-wave PAW DFT, on the host's r²SCAN lattice, with the supercell fixed and all atoms free. Forms were relaxed from many starts and joined by climbing-image elastic bands, in r²SCAN at 420 eV, in 64 sites with 2×2×2 k-points. The search then went on from its low forms and hops in 216 sites with one mean-value k-point. In all it took 46 relaxations and 10 bands in r²SCAN. r²SCAN's barrier is from single points on the deciding structures, at 520 eV with 2×2×2 k-points. Those runs were made earlier, and aren't among the times below.", "known_error": "It missed 20 measured barriers in covalent semiconductors by 0.11 eV on average (at worst 0.75 too low).", "barrier_eV": 0.7}, {"method": "HSE06", "program": "dft", "how": "r²SCAN's value, plus the change from r²SCAN to HSE06 in self-consistent single points, in 64 sites at 520 eV with 2×2×2 k-points.", "known_error": "It missed 20 measured barriers in covalent semiconductors by 0.14 eV on average (at worst 0.76 too low).", "barrier_eV": 0.77}, {"method": "RPA+ on r²SCAN's orbitals", "program": "dft", "how": "r²SCAN's value, plus the change from r²SCAN to exact exchange with random-phase correlation and a local short-range correction, evaluated once on r²SCAN's orbitals. That is for the whole cell of 64 sites at 500 eV, without the cores' correlation, at the one k-point (½, ½, 0).", "known_error": "It missed 19 measured barriers in covalent semiconductors by 0.11 eV on average (at worst 0.78 too low). Another k-point moved its change by up to 0.24 eV in a test with a small gap, and by 0.03 or less in four others.", "barrier_eV": 0.75, "each_run_with_its_scf": ["40.3 minutes on 60 vCPUs, with 34 GiB", "59.2 minutes on 60 vCPUs, with 34 GiB"]}, {"method": "RPA+ on HSE06's orbitals", "program": "dft", "how": "HSE06's value, plus the change from HSE06 to exact exchange with random-phase correlation and a local short-range correction, evaluated once on HSE06's orbitals. That is for the whole cell of 64 sites at 500 eV, without the cores' correlation, at the one k-point (½, ½, 0).", "known_error": "It missed 20 measured barriers in covalent semiconductors by 0.11 eV on average (at worst 0.77 too low). Other k-points moved its change by up to 0.05 eV in five hops in Si and Ge.", "barrier_eV": 0.77, "each_run_with_its_scf": ["31.9 minutes on 60 vCPUs, with 48 GiB", "61.6 minutes on 60 vCPUs, with 48 GiB"]}, {"method": "CCSD(T) embedded in RPA+", "program": "dft", "how": "The value in RPA+ on HSE06's orbitals, plus the change when coupled cluster with singles, doubles and perturbative triples replaces it for a region around the defect, in the same cell and at the same k-point. It keeps about 8 to 11 virtual natural orbitals for each occupied one, with an MP2 correction for more. The rest of the crystal stays in RPA+.", "known_error": "It missed 20 measured barriers in covalent semiconductors by 0.11 eV on average (at worst 0.73 too low). A larger region or more virtual orbitals moved it by up to 0.03 eV in five simple closed-shell hops.", "why_null": "It wasn't run, since a region of whole shells, with all the nearest neighbours of the atoms that change, would have over about 33 occupied orbitals, the limit that was set for these machines' memory.", "barrier_eV": null}], "structures": {"about": "r²SCAN's places in the smaller cell, in Å, of the atoms near the change, at the minimum and then at the saddle, where like atoms are paired by nearness. The saddle needn't lie beside the minimum, so the arrows needn't show a single hop, and an atom's periodic image may be nearer to the guest than the place that is shown.", "unit_cell_ang": [[5.667, 0.0, 0.0], [0.0, 5.667, 0.0], [0.0, 0.0, 5.667]], "supercell_ang": [[0.0, -11.334, 0.0], [-11.334, 0.0, 0.0], [0.0, 0.0, -11.334]], "atoms": ["Mn 0.00 0.00 0.00 → 0.70 -0.70 0.69", "As 1.45 1.46 1.45 → 1.44 1.52 1.44", "As 1.45 -1.45 -1.46 → 1.45 -1.44 -1.52", "As -1.46 -1.45 1.45 → -1.52 -1.44 1.44", "As -1.45 1.46 -1.46 → -1.41 1.41 -1.41", "Ga 2.92 0.01 -0.01 → 3.04 0.07 -0.07", "Ga 0.00 0.01 2.92 → -0.07 0.07 3.03", "Ga 0.00 -2.92 -0.01 → -0.07 -3.03 -0.07", "Ga -2.93 0.00 -0.01 → -2.88 0.02 -0.02", "Ga 0.00 2.93 0.00 → -0.02 2.88 -0.02", "Ga 0.00 0.01 -2.93 → -0.02 0.02 -2.88"]}, "run_times": ["r²SCAN single point, in the DFT code, 2 runs (65 atoms): 63 to 82 s each on 16 vCPUs (AMD EPYC).", "HSE06 single point, in the DFT code, 2 runs (65 atoms): 398 to 461 s each on 16 vCPUs (AMD EPYC).", "RPA+ single point on r²SCAN's orbitals, in the DFT code, 2 runs (65 atoms): 2,421 to 3,554 s each on 60 vCPUs (Intel Xeon).", "RPA+ single point on HSE06's orbitals, in the DFT code, 2 runs (65 atoms): 1,912 to 3,698 s each on 60 vCPUs (AMD EPYC, Intel Xeon)."]}